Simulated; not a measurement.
{"material": "P6₃/mmc Hf₂S(0001) on C2/c Nb₂O₅(100)", "family": "metals on semiconductors and insulators", "design": {"substrate": "Nb2O5", "film": "Hf2S", "fit": 1}, "method": "One abrupt interface between two stoichiometric slabs in vacuum, at 0 K, with the film strained to the substrate. Indices are on the axes of each space group's standard setting. Each crystal was relaxed beforehand in r²SCAN+rVV10 in VASP. The learned potential PET-MAD ranked its faces and endings, and with D3 chose the arrangement, and but for magnetic metals and some other magnets set the film's thinning and inner displacements and each slab's far face, which DFT holds as they are. r²SCAN+rVV10 in our DFT code (PAW, 480 eV, dipole correction) relaxed up to 6 Å on each side of the interface, and the same atoms of each slab alone, for up to three pairs of endings. The values are those of the pair with the highest work of separation less the cost of its two cuts, which is the potential's less what the bare slabs gain in DFT. Band edges are those of the unstrained bulk crystals in HSE06, plus any spin–orbit shift from r²SCAN in VASP, lined up by the atoms' potentials in each slab's middle, and followed to the interface along any field there.", "check_against_measurements": {"summary": "The barriers were compared with published measurements on 249 pairs, whatever face was measured and with a pair's two barriers related by its measured gap, and were 0.45 eV off for electrons and 0.53 for holes (root mean square), with the largest misses on wide gaps. Their differences between two substrates under one metal beat predicting none, though for electrons only narrowly without the gaps of over 5 eV, but those between two metals on one substrate didn't: they were 0.44 eV off against 0.38, though 70% of those measured at 0.2 eV or more had the right sign. The works were compared with those of 62 pairs, mostly from liquid drops on ceramics or glass and then raised by 28% (the median by which the solid metals' calculated surface energies exceed their liquids' measured surface tensions), and were 0.76 J/m² too high on average, most of all on nitrides, SiC and diamond, and their differences were worse than predicting none (1.04 against 0.54 J/m²). The dipole is unchecked. Where two metals' barriers were calculated to differ by 0.65 eV or more, the measured difference was typically a third of that, so a ranking of metals is the calculation's, and may not hold in real contacts. The 25 electron barriers that were calculated at 0.6 eV or less, with 1.5 eV or more for holes, were 0.5 eV too low on average. About a fifth of the library was added after this comparison: most of its magnets, ordered alloys and semimetals, every crystal of over 24 atoms, and those with Pr, Nd or a noble gas. Eleven electron barriers with those metals, seven of them Cr's, were then 0.77 eV off, or 0.43 without Cr on BN, which was 2.2 eV too low. Three more were stopped unfinished.", "properties": {"electron barrier": {"bar": "missed, with an error in a change of substrate of 0.63 eV, against a bar of 0.40 and 1.31 for predicting no change", "least_change_taken_as_resolved": "0.65 eV"}, "hole barrier": {"bar": "missed, with an error in a change of substrate of 0.80 eV, against a bar of 0.40 and 1.71 for predicting no change", "least_change_taken_as_resolved": "0.8 eV"}}, "failed": {"a barrier's change between two metals on one substrate": "an error of 0.44 eV, against a bar of 0.40 and 0.38 for predicting no change", "work of separation": "an error in a change of 1.04 J/m², against a bar of 0.45 and 0.54 for predicting no change"}}, "known_limit": "Against measurements of liquid metals on crystals with a gap, this method's works of separation did worse than predicting no change. They are those of ideal, clean faces, and can be many times the measured ones, above all on diamond, SiC and nitrides. Our DFT code often warns that a k-mesh, which is shifted off Γ, lacks the crystal's symmetry. For 107 bulk crystals with that warning, the HSE06 gaps were within 0.1 eV of VASP's. Its effect on the slabs is untested.", "warnings": ["Nothing tests how far the two crystals would react in time, or whether this interface could be grown. Other faces, endings or oxygen contents can give very different values."], "caution": "Some of these results are doubtful; see the notes after them.", "substrate": {"formula": "Nb2O5", "space_group": "C2/c", "lattice_lengths_A": [12.77, 4.868, 5.545], "face": "(100)", "cells_in_the_ending": 1, "outer_planes_before_relaxing": "O₂, Nb₂ at 0.8 Å, O₂ at 1.2 Å, O₂ at 2.5 Å", "on_the_relaxed_bare_face": "each element's outermost atom lies at a depth of 0.0 Å for O and 0.8 Å for Nb", "hse06_gap_eV": 4.11, "r2scan_rvv10_gap_without_spin_orbit_coupling_eV": 3.09, "spin_orbit_coupling_included": true, "bare_ionisation_energy_eV": 8.83, "bare_electron_affinity_eV": 4.72}, "film": {"formula": "Hf2S", "space_group": "P6_3/mmc", "lattice_lengths_A": [3.366, 3.366, 11.71], "face": "(0001)", "cells_in_the_ending": 1, "outer_planes_before_relaxing": "Hf, Hf at 2.3 Å", "on_the_relaxed_bare_face": "each element's outermost atom lies at a depth of 0.0 Å for Hf and 4.2 Å for S", "note": "The lattice lengths are the unstrained crystal's, and the bare levels the strained film's.", "bare_work_function_eV": 4.66}, "fit": "6 cells of Hf₂S(0001) on 2 of Nb₂O₅(100), with [1-100] along [001], in 54.0 Å² and 120 atoms; the film is strained by −3.6% and −4.9% in the plane and +2.6% along its normal", "values": {"electron_barrier_eV": 0.7, "hole_barrier_eV": 3.41, "work_of_separation_J_per_m2": 4.9, "shortest_distance_across_A": 1.98, "interface_dipole_eV": -0.75}, "standard_errors": {}, "definitions": {"electron_barrier_eV": "The substrate's conduction edge less the Fermi level.", "hole_barrier_eV": "The Fermi level less the substrate's valence edge.", "work_of_separation_J_per_m2": "The energy to part the interface into two relaxed slabs, with the film still strained.", "shortest_distance_across_A": "The shortest distance between an atom of the substrate and one of the film.", "interface_dipole_eV": "How far joining raises the film's levels against the substrate's, from where a common vacuum level puts them."}, "search": ["the learned potential PET-MAD, with D3's dispersion, relaxed 32 placings of 2 pairs of endings, and has a work of separation of 4.96 J/m² for this one", "Nb₂O₅ ends, before relaxing and in one cell of its face, in O₂, Nb₂ at 0.8 Å, O₂ at 1.2 Å, O₂ at 2.5 Å", "Hf₂S ends, before relaxing and in one cell of its face, in Hf, Hf at 2.3 Å"], "other_endings": [], "bonding": "shortest distance across 1.98 Å (Hf–O, the film's atom first); contacts within 1.17 times their covalent radii and 0.7 Å of both atoms' shortest: Hf–O 29.6 per nm² at 1.98–2.59 Å", "structure": {"cell_A": [[0.0, 5.545, 0.0], [-9.736, 0.0, 0.0], [0.0, 0.0, 43.2]], "symbols": "O O Nb Nb O O O O O O Nb Nb O O O O Nb Nb O O O O O O Nb Nb O O O O Nb Nb O O O O O O Nb Nb O O O O Nb Nb O O O O O O Nb Nb O O O O Nb Nb O O O O O O Nb Nb O O O O Nb Nb O O O O O O Nb Nb O O S Hf Hf S Hf Hf S Hf Hf S Hf Hf S Hf Hf S Hf Hf S Hf Hf S Hf Hf S Hf Hf S Hf Hf S Hf Hf S Hf Hf", "substrate_atoms": 84, "positions_from_the_learned_potential_A": [[-4.73, 5.12, 7.27], [-0.14, 2.35, 7.27], [-3.79, 3.54, 8.07], [-1.09, 0.77, 8.07], [-2.54, 2.12, 8.05], [-2.33, 4.9, 8.05], [-0.51, 0.87, 9.86], [-4.36, 3.64, 9.86], [-2.15, 2.78, 11.2], [-2.72, 0.01, 11.2], [-1.18, 1.32, 11.6], [-3.68, 4.09, 11.6], [-0.35, 4.97, 12.4], [-4.52, 2.2, 12.4], [-2.08, 1.14, 13.5], [-2.79, 3.91, 13.5], [-1.26, 4.81, 14.31], [-3.61, 2.03, 14.31], [-0.28, 3.34, 14.69], [-4.59, 0.57, 14.69], [-2.92, 2.5, 16.03], [-1.95, 5.27, 16.03], [-4.59, 4.43, 17.37], [-0.28, 1.66, 17.37], [-3.61, 2.97, 17.75], [-1.26, 0.19, 17.75], [-2.79, 1.09, 18.57], [-2.08, 3.86, 18.57], [-4.49, 2.76, 19.66], [-0.38, 5.54, 19.66], [-3.75, 1.05, 20.46], [-1.12, 3.82, 20.46], [-2.52, 5.29, 21.2], [-2.34, 2.52, 21.21], [-9.72, 3.75, 22.25], [-4.88, 0.97, 22.25], [-2.49, 1.06, 23.89], [-2.38, 3.83, 23.88], [-1.31, 5.16, 22.81], [-3.56, 2.38, 22.82], [-9.58, 2.27, 24.65], [-5.01, 5.05, 24.65], [-9.59, 5.12, 7.27], [-5.01, 2.35, 7.27], [-8.66, 3.54, 8.07], [-5.95, 0.77, 8.07], [-7.41, 2.12, 8.05], [-7.2, 4.9, 8.05], [-5.38, 0.87, 9.86], [-9.22, 3.64, 9.86], [-7.02, 2.78, 11.2], [-7.58, 0.01, 11.2], [-6.05, 1.32, 11.6], [-8.55, 4.09, 11.6], [-5.22, 4.97, 12.4], [-9.38, 2.2, 12.4], [-6.95, 1.14, 13.5], [-7.65, 3.91, 13.5], [-6.13, 4.81, 14.31], [-8.48, 2.03, 14.31], [-5.14, 3.34, 14.69], [-9.46, 0.57, 14.69], [-7.79, 2.5, 16.03], [-6.82, 5.27, 16.03], [-9.46, 4.43, 17.37], [-5.14, 1.66, 17.37], [-8.48, 2.97, 17.75], [-6.13, 0.19, 17.75], [-7.65, 1.09, 18.57], [-6.95, 3.86, 18.57], [-9.37, 2.76, 19.66], [-5.24, 5.54, 19.66], [-8.62, 1.04, 20.45], [-5.98, 3.82, 20.45], [-7.4, 5.27, 21.18], [-7.21, 2.5, 21.17], [-4.84, 3.73, 22.21], [-0.03, 0.97, 22.21], [-7.34, 1.02, 23.82], [-7.27, 3.79, 23.84], [-6.16, 5.14, 22.8], [-8.44, 2.38, 22.79], [-4.74, 2.58, 24.71], [-0.11, 5.36, 24.71], [-9.72, 0.09, 35.93], [-9.72, 3.78, 34.32], [-1.61, 4.68, 31.89], [-9.72, 0.03, 30.07], [-1.65, 4.72, 28.26], [-0.03, 3.79, 25.96], [-3.23, 0.09, 35.93], [-3.23, 3.78, 34.32], [-4.85, 4.68, 31.89], [-3.23, 0.06, 30.08], [-4.86, 4.65, 28.31], [-3.33, 3.85, 25.73], [-1.61, 2.87, 35.93], [-1.61, 1.01, 34.32], [-3.23, 1.91, 31.89], [-1.6, 2.83, 30.08], [-3.19, 1.95, 28.26], [-1.52, 1.08, 25.74], [-6.48, 0.09, 35.93], [-6.47, 3.78, 34.32], [-8.1, 4.68, 31.89], [-6.48, 0.05, 30.07], [-8.06, 4.67, 28.23], [-6.36, 3.72, 25.69], [-4.86, 2.87, 35.93], [-4.85, 1.01, 34.32], [-6.48, 1.91, 31.89], [-4.86, 2.8, 30.07], [-6.51, 1.9, 28.23], [-4.81, 1.01, 25.97], [-8.1, 2.87, 35.93], [-8.1, 1.01, 34.32], [-9.72, 1.91, 31.89], [-8.09, 2.82, 30.07], [-9.72, 1.88, 28.31], [-8.23, 0.95, 25.68]], "relaxed_positions_A": [[-4.73, 5.12, 7.27], [-0.14, 2.35, 7.27], [-3.79, 3.54, 8.07], [-1.09, 0.77, 8.07], [-2.54, 2.12, 8.05], [-2.33, 4.9, 8.05], [-0.51, 0.87, 9.86], [-4.36, 3.64, 9.86], [-2.15, 2.78, 11.2], [-2.72, 0.01, 11.2], [-1.18, 1.32, 11.6], [-3.68, 4.09, 11.6], [-0.35, 4.97, 12.4], [-4.52, 2.2, 12.4], [-2.08, 1.14, 13.5], [-2.79, 3.91, 13.5], [-1.26, 4.81, 14.31], [-3.61, 2.03, 14.31], [-0.28, 3.34, 14.69], [-4.59, 0.57, 14.69], [-2.92, 2.5, 16.03], [-1.95, 5.27, 16.03], [-4.59, 4.43, 17.37], [-0.28, 1.66, 17.37], [-3.61, 2.97, 17.75], [-1.26, 0.19, 17.75], [-2.79, 1.09, 18.57], [-2.08, 3.86, 18.57], [-4.51, 2.74, 19.64], [-0.35, 5.51, 19.64], [-3.75, 1.11, 20.49], [-1.12, 3.89, 20.49], [-2.56, 5.25, 21.13], [-2.31, 2.48, 21.12], [-9.75, 3.82, 22.23], [-4.85, 1.04, 22.24], [-2.46, 1.21, 23.9], [-2.4, 3.98, 23.9], [-1.33, 5.25, 22.82], [-3.53, 2.48, 22.82], [-9.48, 2.38, 24.55], [-5.12, 5.15, 24.55], [-9.59, 5.12, 7.27], [-5.01, 2.35, 7.27], [-8.66, 3.54, 8.07], [-5.95, 0.77, 8.07], [-7.41, 2.12, 8.05], [-7.2, 4.9, 8.05], [-5.38, 0.87, 9.86], [-9.22, 3.64, 9.86], [-7.02, 2.78, 11.2], [-7.58, 0.01, 11.2], [-6.05, 1.32, 11.6], [-8.55, 4.09, 11.6], [-5.22, 4.97, 12.4], [-9.38, 2.2, 12.4], [-6.95, 1.14, 13.5], [-7.65, 3.91, 13.5], [-6.13, 4.81, 14.31], [-8.48, 2.03, 14.31], [-5.14, 3.34, 14.69], [-9.46, 0.57, 14.69], [-7.79, 2.5, 16.03], [-6.82, 5.27, 16.03], [-9.46, 4.43, 17.37], [-5.14, 1.66, 17.37], [-8.48, 2.97, 17.75], [-6.13, 0.19, 17.75], [-7.65, 1.09, 18.57], [-6.95, 3.86, 18.57], [-9.4, 2.75, 19.64], [-5.2, 5.52, 19.64], [-8.61, 1.09, 20.46], [-6.0, 3.86, 20.47], [-7.46, 5.21, 21.07], [-7.15, 2.43, 21.06], [-4.86, 3.8, 22.21], [0.0, 1.03, 22.21], [-7.3, 1.16, 23.8], [-7.3, 3.93, 23.81], [-6.19, 5.22, 22.78], [-8.41, 2.45, 22.78], [-4.72, 2.65, 24.7], [-0.14, 5.42, 24.7], [-9.73, 0.07, 35.93], [-9.73, 3.76, 34.32], [-1.62, 4.66, 31.88], [-9.72, 0.02, 30.07], [-1.64, 4.68, 28.28], [-0.04, 3.79, 25.91], [-3.24, 0.07, 35.93], [-3.24, 3.76, 34.32], [-4.86, 4.66, 31.88], [-3.24, 0.04, 30.07], [-4.87, 4.63, 28.29], [-3.3, 3.81, 25.82], [-1.62, 2.85, 35.93], [-1.62, 0.99, 34.32], [-3.24, 1.89, 31.88], [-1.61, 2.81, 30.07], [-3.22, 1.91, 28.28], [-1.56, 1.04, 25.81], [-6.49, 0.07, 35.93], [-6.48, 3.76, 34.32], [-8.11, 4.66, 31.88], [-6.49, 0.04, 30.05], [-8.08, 4.67, 28.21], [-6.35, 3.76, 25.69], [-4.87, 2.85, 35.93], [-4.86, 0.99, 34.32], [-6.49, 1.89, 31.88], [-4.88, 2.79, 30.07], [-6.51, 1.9, 28.21], [-4.82, 1.01, 25.91], [-8.11, 2.85, 35.93], [-8.11, 0.99, 34.32], [-9.73, 1.89, 31.88], [-8.1, 2.81, 30.05], [-9.72, 1.86, 28.29], [-8.25, 0.99, 25.69]], "largest_force_eV_per_A": 0.062}, "notes_on_the_results": {"warnings": ["Alone, the slab of Nb₂O₅ has states deep in its gap, as a face that isn't fully reconstructed does. Its bare levels, the dipole and the work may therefore be far from a real surface's, and so may the line-up where the crystals hardly bond.", "The joined cell has rearranged, moving an atom of Nb in Nb₂O₅ by 1.3 Å, and another search could end elsewhere.", "The crystals have begun to react or mix, and the values include that. These atoms have lost at least half of their shortest bonds to their own crystal, and are bonded to the other: 4 O of Nb₂O₅ (from Nb to Hf)."]}, "run_times": ["structure search with the learned potential PET-MAD and D3 (120 atoms): 354 s on 16 vCPUs (AMD EPYC).", "r²SCAN+rVV10 potentials and edges of a bulk crystal in our DFT code (14 atoms): 8 s on 16 vCPUs (Intel Xeon).", "HSE06 band edges of a bulk crystal in our DFT code (14 atoms): 19 s on 16 vCPUs (Intel Xeon).", "r²SCAN+rVV10 relaxation of a slab in our DFT code, 3 runs (36 to 120 atoms): 119 to 1,121 s each on 16 vCPUs (Intel Xeon).", "r²SCAN+rVV10 single point of a slab in our DFT code, 3 runs (36 to 120 atoms): 51 to 775 s each on 16 vCPUs (Intel Xeon)."]}